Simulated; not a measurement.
{"property": "nucleation of a metal on a surface: a small cluster, flat against heaped", "metal": "Ir", "atoms": 5, "substrate": "TiN(111), with a full layer of NH in the places of the next N", "series": ["Ir clusters on TiN(111), with a full layer of NH in the places of the next N, by the number of atoms", "Clusters of 5 atoms on TiN(111), with a full layer of NH in the places of the next N, by the metal", "Clusters of 5 Ir atoms, by the substrate"], "slab": "The slab was cut from the bulk crystal, with 7 atomic layers, of which 4 are Ti. The lowest 3 are held at the bulk's places. A held layer of O covers its back. Its cell has 120 atoms. The full, ordered layer is an idealised ending.", "method": "Plane-wave PAW DFT, with a dipole correction, a 3×3 k-mesh and 0.15 eV of Gaussian smearing, from which the energies are extrapolated to none. r²SCAN+rVV10 (cutoff 570 eV) chose the structures. RPBE (510 eV) and PBEsol (510 eV) relaxed those again wherever they give a value, with no wider search. All are on r²SCAN+rVV10's lattice. In the DFT code each final energy had a search for lower electronic states with collinear spins, which doesn't try every magnetic order. There is no spin–orbit, zero-point or thermal term, and no vibrations were calculated. The free atom is in each method's lowest state, which needn't be the real atom's.", "search": "The learned potentials PET-MAD-S v1.6.0 and PET-OMat-S v1.0.0 (with D3) and a third one relaxed 590 random, grown and altered starts, some of them as deep as the lone adatom, and any that split or came within 4.3 Å of its periodic image was dropped. r²SCAN+rVV10 at 450 eV on a 2×2 k-mesh shifted off Γ began to relax 31 of their low structures, and went on with 12, of which 7 had the full settings. A potential also chose some of the relaxations' steps, but every structure here ends on DFT's own forces (at most 0.06 eV/Å, or 0.08 in the other relaxed methods). The lone adatom was relaxed from a structure that another search had found.", "definitions": "A cluster is heaped if an atom sits on top of others, or stands over 1.2 Å above one and clearly further from the slab, so an upright one counts. Any other is called flat, and can be tilted, puckered or even three-dimensional. Either may be a saddle. One under which a bond of the slab has parted counts apart, as reacted. Reactions, alloying and defects weren't searched for. But for their difference, the energies are of the lower of flat and heaped, and a positive binding is a gain.", "known_errors": "This method missed our own marks against measurements. In r²SCAN+rVV10, dimers' binding on metals had a median error of 47% (0.09 eV; always guessing the measured median gives 34%), too strong in 6 of 14, with the right sign in 10 of 11 changes over 0.1 eV. Lone atoms' binding, nearly all on metals, had a median error of 26% (0.53 eV; always guessing the measured median gives 15%), too strong in 21 of 26, with the right sign in 48 of 62 changes over 0.1 eV. Whether the flat cluster of six is the lower gave the observed wetting in 50 of 59 pairs, and wrongly said 'wets' in 9 and 'does not wet' in 0, while guessing that metals alone are wetted gets 50. No nitride, silica or passivated face was among these. A search of twice the effort from another seed, on 25 random pairs of this sort, ended over 0.1 eV lower for 8 of 129 structures and as much higher for 1 (by at most 1.2 eV, or 11% of that one's binding against free atoms). It found 6 forms that the first hadn't, and missed 3. With a denser mesh (and a metal one layer thicker) or a wider sheet, the binding per atom of 12 clusters of four against free atoms moved by at most 0.09 eV (2%). Heaped less flat moved by at most 0.11 eV (10% of its mean size), but for one case whose new search missed the lowest heap, by 2.0 eV.", "doubts": ["Some of these results are doubtful; see the notes after them."], "energies_eV": {"heaped less flat, for the whole cluster (positive if flat is lower)": {"r²SCAN+rVV10": -1.78, "RPBE": -1.11, "PBEsol": -2.12}, "binding per atom, against lone adatoms": {"r²SCAN+rVV10": 1.41, "RPBE": 1.44, "PBEsol": 0.75}, "binding of the last atom, against a lone adatom": {"r²SCAN+rVV10": 2.37, "RPBE": 2.52, "PBEsol": 1.17}, "energy per atom over the bulk metal": {"r²SCAN+rVV10": 3.17, "RPBE": 2.73, "PBEsol": 3.2}, "binding per atom, against free atoms": {"r²SCAN+rVV10": 4.41, "RPBE": 3.8, "PBEsol": 5.18}, "binding against two clusters, of 3 and 2 atoms": {"r²SCAN+rVV10": 3.5, "RPBE": 3.32, "PBEsol": 2.67}}, "agreement_on_the_sign": {"heaped less flat, for the whole cluster (positive if flat is lower)": "all 3 methods agree", "binding per atom, against lone adatoms": "all 3 methods agree"}, "reacted_over_the_lowest_intact_in_r²SCAN+rVV10_eV": -3.16, "structures_in_r²SCAN+rVV10": {"surface_cell_ang": [[10.35, 0.0], [-5.17, 8.96]], "flat": {"shape": "planar", "raised_atoms": 0, "distances_between_neighbours_ang": [2.31, 2.31, 2.35, 2.39, 2.39, 2.45], "each_atom's_nearest_in_the_slab_ang": ["H 2.05", "H 2.02", "H 2.16", "H 2.36", "H 2.16"], "heights_over_the_clean_slab's_highest_atom_but_H_ang": [2.94, 2.98, 3.19, 3.24, 3.17], "largest_move_of_a_slab_atom_but_H_ang": 0.06, "bader_charge_e": -0.69, "atoms'_Hirshfeld_moments_muB": [0.8, 0.8, 1.1, 1.2, 1.0], "moment_of_the_cell_muB": 5.1, "work_function_eV": 4.97, "binding_within_the_cluster_lifted_off_and_frozen_eV": 17.66, "binding_of_that_frozen_cluster_to_the_slab_eV": 2.62, "distance_to_its_periodic_image_ang": 5.9, "atoms_from_its_middle_ang": ["Ir 1.26 -0.44 -0.16", "Ir -0.57 1.20 -0.13", "Ir -0.32 -2.11 0.09", "Ir -2.07 -0.54 0.14", "Ir 1.70 1.89 0.07"], "nearest_slab_atoms_ang": ["H -0.46 0.77 -2.10", "H 1.97 -0.76 -2.06", "H -0.39 -2.30 -2.06", "H 2.04 2.06 -2.06", "H -2.80 -0.79 -2.09", "H -0.36 3.45 -2.10", "N -0.41 0.64 -3.17", "N 2.17 -0.85 -3.13", "H -2.87 2.03 -2.10", "N -0.41 -2.35 -3.13", "N 2.17 2.12 -3.13"]}, "heaped": {"shape": "three-dimensional", "raised_atoms": 4, "distances_between_neighbours_ang": [2.34, 2.34, 2.4, 2.4, 2.47, 2.59, 2.59, 3.15, 3.22], "each_atom's_nearest_in_the_slab_ang": ["N 2.09, N 2.09, N 2.11", "H 2.67, H 2.93", "H 2.45", "H 2.67, H 2.93", "H 3.21"], "heights_over_the_clean_slab's_highest_atom_but_H_ang": [1.17, 3.11, 3.34, 3.11, 3.35], "largest_move_of_a_slab_atom_but_H_ang": 0.1, "bader_charge_e": -0.09, "atoms'_Hirshfeld_moments_muB": [0.0, 1.1, 1.8, 1.1, 0.7], "moment_of_the_cell_muB": 4.9, "work_function_eV": 4.26, "binding_within_the_cluster_lifted_off_and_frozen_eV": 17.49, "binding_of_that_frozen_cluster_to_the_slab_eV": 4.57, "distance_to_its_periodic_image_ang": 6.9, "atoms_from_its_middle_ang": ["Ir -0.23 -0.40 -1.65", "Ir 1.46 -0.69 0.29", "Ir 0.91 1.57 0.52", "Ir -1.32 0.92 0.29", "Ir -0.81 -1.41 0.53"], "nearest_slab_atoms_ang": ["N -2.01 -0.39 -2.74", "N 0.67 -1.94 -2.74", "N 0.66 1.14 -2.77", "H 0.97 1.67 -1.92", "H -2.67 -0.38 -1.96", "H 1.01 -2.50 -1.96", "H 3.12 -0.42 -1.78", "H -1.92 2.49 -1.78", "Ti -1.10 -1.90 -3.81", "Ti -1.10 1.11 -3.84", "Ti 1.50 -0.40 -3.84", "H -1.93 -3.34 -1.77"]}, "reacted": {"shape": "planar", "distances_between_neighbours_ang": [2.53, 2.64, 2.66, 2.78, 3.03, 3.13], "each_atom's_nearest_in_the_slab_ang": ["N 1.98, N 2.06, N 2.09", "N 1.98, N 2.02, N 2.09", "N 2.01, N 2.02, N 2.03", "N 1.98, N 2.05, N 2.08", "H 1.61, H 1.61, N 2.06, N 2.08, N 2.09"], "heights_over_the_clean_slab's_highest_atom_but_H_ang": [0.72, 0.88, 0.89, 0.83, 1.16], "slab_bonds_parted": {"H–N": 2, "N–Ti": 4}, "largest_move_of_a_slab_atom_but_H_ang": 1.35, "bader_charge_e": 1.45, "atoms'_Hirshfeld_moments_muB": [0.0, 0.0, 0.0, 0.0, 0.0], "moment_of_the_cell_muB": 0.0, "work_function_eV": 3.85, "distance_to_its_periodic_image_ang": 5.2, "atoms_from_its_middle_ang": ["Ir 2.34 -0.29 -0.17", "Ir 1.72 2.16 -0.01", "Ir -0.58 0.84 -0.01", "Ir -2.84 -0.52 -0.07", "Ir -0.64 -2.18 0.26"], "nearest_slab_atoms_ang": ["H -1.35 -3.11 1.37", "H 0.48 -2.05 1.42", "N -2.50 1.43 0.06", "N -0.15 2.81 -0.19", "N 3.52 1.26 0.21", "N 0.42 -0.73 -0.79", "N -2.34 -2.33 -0.89", "N -4.79 -0.69 -0.76", "N 0.33 -3.73 -0.75", "N 2.84 3.80 -0.68", "N 2.94 -2.21 -0.74", "Ti 3.86 -0.75 -2.05", "Ti -1.35 -0.79 -2.03", "Ti 1.14 0.76 -2.14", "H 0.66 -4.34 -0.01", "Ti -1.46 2.38 -1.82", "H 3.16 -2.70 0.12", "Ti 1.09 3.79 -1.92", "H 3.11 4.34 0.14", "Ti -3.97 0.86 -1.95", "H -5.44 -0.67 0.04", "Ti 3.74 2.20 -1.66", "H -0.49 3.45 0.52", "H 4.03 1.42 1.07", "H -2.83 2.05 0.80", "Ti -3.93 -2.20 -1.93", "Ti 1.21 -2.20 -1.87", "Ti -1.44 -3.71 -1.95", "N 2.06 -0.72 -3.23", "N -3.11 -0.70 -3.21", "N 2.06 2.27 -3.16", "N -0.55 0.76 -3.21", "H -4.71 2.31 0.10"]}}, "lone_adatom": {"binding_against_the_free_atom_eV": {"r²SCAN+rVV10": 3.0, "RPBE": 2.36, "PBEsol": 4.43}, "in_r²SCAN+rVV10": {"each_atom's_nearest_in_the_slab_ang": ["N 1.96, N 1.96, N 1.96"], "heights_over_the_clean_slab's_highest_atom_but_H_ang": [0.71], "largest_move_of_a_slab_atom_but_H_ang": 0.29, "bader_charge_e": 0.27, "atoms'_Hirshfeld_moments_muB": [0.0], "moment_of_the_cell_muB": 0.0, "work_function_eV": 2.74}}, "free_atom's_unpaired_electrons": {"r²SCAN+rVV10": 3.0, "RPBE": 3.0, "PBEsol": 3.0}, "bulk_metal_cohesive_energy_eV": {"r²SCAN+rVV10": 7.58, "RPBE": 6.53, "PBEsol": 8.38}, "clean_slab_in_r²SCAN+rVV10": {"work_function_eV": 2.51}, "other_runs": "Those of the lone adatom, the clean slab and the other references are in this pair's record of two atoms, and each smaller cluster's in its own.", "notes_on_the_results": {"doubts": ["The flat cluster rests on top of the surface's caps, 1.8 Å higher than the foot of the heaped one, which reaches between them, so heaped less flat isn't a preference of shape. Starts at the lone adatom's depth left no lower intact flat one, though a flat one between them may have been missed.", "With 1, 2, 3, 4 and 5 Ir a reacted structure lies lower in r²SCAN+rVV10, so the intact ones that the energies use are only metastable."]}, "run_times": ["relaxations with a learned potential, and not DFT, 5 runs (125 atoms): 2 to 26 s each on one shared H100.", "search for a cluster's structures on the learned potential PET-MAD-S v1.6.0 (125 atoms): 681 s on 8 vCPUs (AMD EPYC).", "search for a cluster's structures on the learned potential PET-OMat-S v1.0.0 (125 atoms): 981 s on 8 vCPUs (AMD EPYC).", "r²SCAN+rVV10 points of a first look at a cluster, in the DFT code, 10 runs (125 atoms): 117 to 254 s each on 16 vCPUs (AMD EPYC, Intel Xeon).", "r²SCAN+rVV10 points of a first look at a cluster (first steps chosen on PET-MAD-S v1.6.0, corrected to them), in the DFT code, 9 runs (125 atoms): 136 to 424 s each on 16 vCPUs (AMD EPYC, Intel Xeon).", "r²SCAN+rVV10 points of a first look at a cluster (first steps chosen on PET-OMat-S v1.0.0, corrected to them), in the DFT code, 10 runs (125 atoms): 140 to 383 s each on 16 vCPUs (AMD EPYC, Intel Xeon).", "r²SCAN+rVV10 points that relax a cluster (first steps chosen on PET-MAD-S v1.6.0, corrected to them), in the DFT code, 4 runs (125 atoms): 203 to 875 s each on 16 vCPUs (AMD EPYC, Intel Xeon).", "r²SCAN+rVV10 points that relax a cluster, in the DFT code (125 atoms): 453 s on 16 vCPUs (Intel Xeon).", "r²SCAN+rVV10 points that relax a cluster (first steps chosen on PET-OMat-S v1.0.0, corrected to them), in the DFT code, 2 runs (125 atoms): 315 to 478 s each on 16 vCPUs (AMD EPYC, Intel Xeon).", "r²SCAN+rVV10 points that relax a cluster, with the search for lower states, in the DFT code (125 atoms): 954 s on 32 vCPUs (AMD EPYC).", "r²SCAN+rVV10 points that relax a cluster, with the search for lower states (first steps chosen on PET-MAD-S v1.6.0, corrected to them), in the DFT code, 3 runs (125 atoms): 1,205 to 1,778 s each on 32 vCPUs (AMD EPYC).", "r²SCAN+rVV10 points that relax a cluster, with the search for lower states (first steps chosen on PET-OMat-S v1.0.0, corrected to them), in the DFT code, 2 runs (125 atoms): 852 to 1,151 s each on 32 vCPUs (AMD EPYC).", "search for a cluster's structures at the lone adatom's depth, on the learned potential PET-MAD-S v1.6.0, 2 runs (125 atoms): 208 to 222 s each on 16 vCPUs (AMD EPYC, Intel Xeon).", "search for a cluster's structures at the lone adatom's depth, on the learned potential PET-OMat-S v1.0.0, 2 runs (125 atoms): 154 to 207 s each on 16 vCPUs (AMD EPYC, Intel Xeon).", "r²SCAN+rVV10 points of a first look at a cluster (first steps chosen on PET-MAD-S v1.6.0, corrected to them), in the DFT code (125 atoms): 51 s on one H100.", "r²SCAN+rVV10 points of a first look at a cluster (first steps chosen on PET-OMat-S v1.0.0, corrected to them), in the DFT code (125 atoms): 25 s on one H100.", "r²SCAN+rVV10 points that relax a cluster (first steps chosen on PET-OMat-S v1.0.0, corrected to them), in the DFT code (125 atoms): 65 s on one H100.", "r²SCAN+rVV10 points that relax a cluster, with the search for lower states (first steps chosen on PET-OMat-S v1.0.0, corrected to them), in the DFT code (125 atoms): 61 s on one H100.", "RPBE points that relax a cluster, with the search for lower states (first steps chosen on PET-MAD-S v1.6.0, corrected to them), in the DFT code, 2 runs (125 atoms): 383 to 621 s each on 32 vCPUs (AMD EPYC).", "PBEsol points that relax a cluster, with the search for lower states (first steps chosen on PET-MAD-S v1.6.0, corrected to them), in the DFT code, 2 runs (125 atoms): 442 to 746 s each on 32 vCPUs (AMD EPYC).", "r²SCAN+rVV10 single points of a cluster lifted off its slab, with the search for lower states, in the DFT code, 2 runs (5 atoms): 1,075 to 1,380 s each on 8 vCPUs (Intel Xeon)."]}